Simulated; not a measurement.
{"property": "local vibrational modes of a defect", "host": "Hf₀.₅Zr₀.₅O₂ in hafnia's polar orthorhombic form, with Hf and Zr in alternate (001) planes", "formula": "HfZrO4", "defect": "a vacancy of O paired with an interstitial H", "symbol": "v_O–H_i", "charge": "+1", "space_group_of_the_host": "Pc", "series": ["Local modes of an interstitial H paired with another defect, in Hf₀.₅Zr₀.₅O₂ in hafnia's polar orthorhombic form, with Hf and Zr in alternate (001) planes", "Local modes of v_O–H_i in Hf₀.₅Zr₀.₅O₂ in hafnia's polar orthorhombic form, with Hf and Zr in alternate (001) planes, by charge", "Local modes of v_O–H_i(+1) across hosts"], "method": "Every value is calculated by DFT, and not measured, in the plane-wave PAW program VASP 6.6.1, and is in the meta-GGA r²SCAN unless it's under another method's name. The cell has 96 sites, on the lattice of r²SCAN in our DFT code, with one mean-value k-point, a cutoff of 500 eV and the PAW files H_GW, Hf_sv_GW, O_GW_new and Zr_sv_GW. Its charge has a uniform background, and its forces no correction for that. Each run began with a rough one in PBEsol, from neutral atoms, whose mismatch in charge can set off a BRMIX warning there. The form and spin that it starts from were the lowest at this charge in HSE06, in a search of many sites, shapes and spins in our DFT code, on an earlier build, in which this charge is stable for some Fermi levels. That leaves out states whose carrier spreads into the host's bands. Such a search misses a lower form in about 4% of cases. r²SCAN relaxed that start, and moved the light atom (H#1) by ±0.02 Å along three axes. The other force constants began as the perfect supercell's in r²SCAN, with guessed springs for new bonds. Those that a local mode needs were then calculated, by further moves along it, until at least 95% of it lay along calculated moves. That analysis is by our own code. To compare methods, the screened hybrid HSE06 and the GGAs PBEsol and RPBE were each set to relax the defect in that cell, and to move it there along the highest of those modes, up to three (only the highest of a degenerate set), allowing for a small change in their shape. All keep that one lattice. Each method's own would change its values. There is no dispersion term, spin–orbit coupling, temperature or zero-point expansion of the lattice.", "lab_check": "For modes of H, r²SCAN passed a check against 43 measured lines, mostly stretches, in Si, Ge, III–V and II–VI compounds and oxides. Taking the anharmonic fundamental where one is given, it was 3.3% off on average and 12% at worst, and its changes between defects in one host were 15% off, with the right sign in all 61 that were over 3%. Ten of those stretches have only a harmonic value, which was 5% too high on average. With the same anharmonic shifts, HSE06 was about 4% off (mostly too high), PBEsol 6% (mostly too low) and RPBE 3%. Over both H and heavier atoms, 45 isotope shifts were 4.6% off. Most of the measured lines were read in abstracts, reviews and tables, and no mode in a gap of the host's bands was among them.", "known_error": "In 95 defects in oxides, nitrides and other crystals with wide gaps, a cell of about twice this size changed local modes by 0.5% on average and 2.6% at most, but for one that relaxed otherwise. A 2×2×2 k-mesh changed those of about 120 defects by 0.2% on average and 3% at most. Harder PAW files at 950 eV changed 115 defects' modes by 0.5% on average and 7% at most. Moving every atom changed three defects' by at most 0.2%. A mode near a band's edge can count as local in one cell and not in another, and one can be missed if it's weakly localised, above all in a gap, or if it lies mostly on a displaced neighbour. Under 1,000 cm⁻¹ HSE06's values, which come from its forces, are now and then rough. ", "definitions": "A local mode here lies outside the perfect crystal's phonon bands (over 1% above their top, or in a gap and 2.5% clear of them), and has at least 30% of its kinetic energy on the light atoms and their neighbours. The defect's other atoms may have modes of their own, which are given apart, and only where they were calculated and lie over 2% above the bands. The point group is that of the atoms within about 3 Å of the defect, to 0.05 Å. Modes that it makes degenerate are given as one, at their mean, since the cell's shape and its k-points can split them, and can lower the point group too. Wavenumbers are harmonic unless they're called anharmonic, and are for each element's commonest isotope. Whether a mode shows in infrared absorption or Raman scattering isn't calculated. A light atom's force constants and own wavenumbers are with every other atom held, along its three principal axes, and aren't lines of a spectrum. Its quartiles are those of the wavenumbers among which its kinetic energy along that axis is shared once all atoms move. Inside the host's bands these are rough, since they rest mostly on the perfect crystal's force constants, and are no sharp lines. A small v is a vacancy.", "notes": ["In the search the H simply filled the vacancy's site, so this is substitutional H.", "In the search r²SCAN preferred a somewhat different structure, so in r²SCAN this one may be metastable."], "structure_in_r²SCAN": {"shape": "One H lies on a 3-fold site of O, with 2 Hf at 2.10 to 2.26 Å, 1 Zr at 2.27 Å and 1 O at 2.46 Å.", "point_group": "C1", "atoms_Å": {"H#1": "0.000 0.000 0.000", "Hf#2": "0.925 1.740 0.729", "Hf#3": "-1.833 -1.091 0.747", "Zr#4": "0.580 -1.086 -1.910", "O#5": "-0.701 -2.291 -0.553", "O#6": "2.546 0.619 -0.018"}, "largest_force_left_eV/Å": 0.009}, "electrons_in_r²SCAN": {"net_spin_μB": 0, "least_gap_within_one_spin_at_the_k_point_eV": 4.63, "energies_of_other_net_spins_above_it_unrelaxed_eV": {"2 μB": 4.62}}, "top_of_the_host's_phonon_bands_in_r²SCAN": "784 cm⁻¹, from the force constants of a perfect cell of 144 sites. Those lack the long-range field of the longest longitudinal optical waves, which may lie higher, or in a gap. Without that field a gap among the optical bands can also close, and a mode in it then isn't listed.", "local_modes": [{"r²SCAN_wavenumber_cm⁻¹": 1294, "degeneracy": 1, "lies": "65% above the host's phonon bands", "shares_of_its_kinetic_energy": {"H#1": 0.97}, "moves_for_a_longest_of_1": {"H#1": "0.47 0.84 0.28"}, "changes_of_bonds_with_those_moves": {"H#1–Hf#2": -1.0, "H#1–Hf#3": 0.69, "H#1–Zr#4": 0.51, "H#1–O#5": 1.0, "H#1–O#6": -0.66}, "isotopes_in_r²SCAN": [{"change": "D in place of H at H#1", "wavenumber_cm⁻¹": 931, "shift_cm⁻¹": -363.4, "ratio_of_H's_to_D's": 1.39}], "by_method_cm⁻¹": {"r²SCAN": 1294, "HSE06": 1292, "PBEsol": 1251, "RPBE": 1305}, "methods'_range_as_%_of_their_mean": 4.1}, {"r²SCAN_wavenumber_cm⁻¹": 967, "degeneracy": 1, "lies": "23% above the host's phonon bands", "shares_of_its_kinetic_energy": {"H#1": 0.93}, "moves_for_a_longest_of_1": {"H#1": "-0.80 0.28 0.53"}, "changes_of_bonds_with_those_moves": {"H#1–Hf#3": -0.69, "H#1–Zr#4": 0.78, "H#1–O#5": 0.16, "H#1–O#6": 0.74}, "isotopes_in_r²SCAN": [{"change": "D in place of H at H#1", "no_value": "It then mixes with other modes, or no longer counts as local."}], "by_method_cm⁻¹": {"r²SCAN": 967, "HSE06": 976, "PBEsol": 939, "RPBE": 966}, "methods'_range_as_%_of_their_mean": 3.9}, {"r²SCAN_wavenumber_cm⁻¹": 809, "degeneracy": 1, "lies": "3% above the host's phonon bands, but so near them that the longest longitudinal optical waves, which the cell lacks, may reach it", "shares_of_its_kinetic_energy": {"H#1": 0.84}, "moves_for_a_longest_of_1": {"H#1": "0.41 -0.48 0.77"}, "changes_of_bonds_with_those_moves": {"H#1–Hf#3": -0.15, "H#1–Zr#4": 0.31, "H#1–O#5": -0.17, "H#1–O#6": -0.29}, "isotopes_in_r²SCAN": [{"change": "D in place of H at H#1", "no_value": "It then mixes with other modes, or no longer counts as local."}], "by_method_cm⁻¹": {"r²SCAN": 809, "HSE06": 802, "PBEsol": 761, "RPBE": 787}, "methods'_range_as_%_of_their_mean": 6.1}], "light_atoms_in_r²SCAN": [{"atom": "H#1", "neighbours_Å": {"Hf#2": 2.101, "Hf#3": 2.26, "Zr#4": 2.272, "O#5": 2.459, "O#6": 2.62}, "principal_axes": [{"axis": "-0.47 -0.84 -0.28", "force_constant_eV/Å²": 6.08, "own_wavenumber_cm⁻¹": 1281, "quartiles_cm⁻¹": [1290, 1290, 1290]}, {"axis": "-0.82 0.30 0.49", "force_constant_eV/Å²": 3.31, "own_wavenumber_cm⁻¹": 945, "quartiles_cm⁻¹": [970, 970, 970]}, {"axis": "0.33 -0.46 0.82", "force_constant_eV/Å²": 2.24, "own_wavenumber_cm⁻¹": 778, "quartiles_cm⁻¹": [810, 810, 810]}], "harmonic_zero_point_energy_saved_by_D_meV": 54}], "bonds_by_method_Å": {"H#1–Hf#2": {"r²SCAN": 2.101, "HSE06": 2.107, "PBEsol": 2.116, "RPBE": 2.095}}, "host_crystal": {"primitive_cell_Å": ["0.0000 5.0511 0.0000", "-0.0077 0.0000 5.0781", "5.2654 0.0000 -0.0080"], "supercell_matrices": {"96 sites": [[0, 0, 2], [1, 2, 0], [-2, 0, 1]]}}, "run_times": ["r²SCAN relaxation, force constants and local modes, in VASP, in the small cell (96 atoms): 2,723 s on 16 vCPUs (AMD EPYC).", "HSE06 relaxation and displacements, in VASP, in the small cell (96 atoms): 10,163 s on 32 vCPUs (AMD EPYC).", "PBEsol relaxation and displacements, in VASP, in the small cell (96 atoms): 948 s on 16 vCPUs (AMD EPYC).", "RPBE relaxation and displacements, in VASP, in the small cell (96 atoms): 1,380 s on 16 vCPUs (Intel Xeon).", "r²SCAN single point at another spin, in VASP, in the small cell (96 atoms): 675 s on 16 vCPUs (AMD EPYC)."]}